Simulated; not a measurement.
{"series": "Substitutional Y at the 1/2⟨111⟩ edge dislocation in bcc elements", "what_changes": "the host", "about": "These values are gathered from the members' own records, and the series may have further members that aren't given here. A pair of members is compared in the methods that have both. The methods disagree on it if two put it in opposite orders, each by more than any stated margin, and it's otherwise too close to tell if one is within that margin. Signs are counted likewise. A percentage is null where the mean size is within the margin. Agreement between methods doesn't show that they're right.", "quantities": [{"quantity": "the binding energy at the best place found, in eV (positive for attraction)", "methods_and_checks": ["Plane-wave PAW DFT, on periodic arrays of dislocations 1 to 4 nm apart. PBEsol relaxed the structures, or RPBE those of Fe, Co and Ni, and the other methods are single points. This kind of calculation narrowly missed its check against measurements. r²SCAN gave 9 of 13 bindings within a factor of 1.5 (median error 18%), while H in Al, N in Fe, O in Ta and Ag in Al were 36 to 70% too weak. Differences between like cases had 13 of 16 signs right, but a median error of 53%, where 50% was allowed. That covers only the hosts Al, Fe, Ni, Cu, Ag, Ta and W."], "members": [{"member": "Nb", "PBEsol": 1.12, "r²SCAN": 1.16, "RPBE": 1.13}, {"member": "Mo", "PBEsol": 1.75, "r²SCAN": 1.91, "RPBE": 1.76}, {"member": "Ta", "PBEsol": 1.23, "r²SCAN": 1.24, "RPBE": 1.19}, {"member": "W", "PBEsol": 2.13, "r²SCAN": 2.48, "RPBE": 2.21}], "agreement": {"margin": 0.03, "all methods": {"on_each_member's_sign": {"agree": 4, "disagree": 0}, "on_each_pair's_order": {"agree": 6, "disagree": 0}}, "r²SCAN against PBEsol": {"on_each_member's_sign": {"agree": 4, "disagree": 0}, "on_each_pair's_order": {"agree": 6, "disagree": 0}, "mean_difference": 0.14, "mean_absolute_difference_as_percent_of_the_mean_size": 9.0, "mean_absolute_difference_in_changes_between_members_as_percent_of_their_mean_size": 32.1}, "RPBE against PBEsol": {"on_each_member's_sign": {"agree": 4, "disagree": 0}, "on_each_pair's_order": {"agree": 6, "disagree": 0}, "mean_difference": 0.015, "mean_absolute_difference_as_percent_of_the_mean_size": 2.2, "mean_absolute_difference_in_changes_between_members_as_percent_of_their_mean_size": 10.1}}}]}